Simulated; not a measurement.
{"series": "Ga at the Σ5 (210)[001] symmetric tilt boundary of fcc metals", "what_changes": "the host", "about": "These values are gathered from the members' own records, and the series may have further members that aren't given here. A pair of members is compared in the methods that have both. The methods disagree on it if two put it in opposite orders, each by more than any stated margin, and it's otherwise too close to tell if one is within that margin. Signs are counted likewise. A percentage is null where the mean size is within the margin. Agreement between methods doesn't show that they're right.", "quantities": [{"quantity": "segregation energy, in eV: the guest's lowest form at the boundary less its lowest in the bulk, so negative where it's bound", "methods_and_checks": ["r²SCAN relaxations, from a learned potential's search, with the other methods as single points on those structures, scaled to their own lattices. They're at 0 K, with one guest in a small periodic cell. In our tests on 14 cases in metals, twice the area moved the lowest segregation energy by 0.04 eV on average (6% of the mean size, and at most 0.20 eV), and the change in the work of separation by 0.05 eV on average (5% of the mean size, and at most 0.39 eV). Harder searches on other potentials found a form over 0.05 eV lower, in the bulk or at the boundary, in none of 40 random cases, and on the faces in 1 of 40. This sort missed its lab check, of segregation energies in metals. Differences between guests' enthalpies in one metal were off by 0.43 eV, or 139% of their measured size. The median of three of our higher-energy boundaries stood for a polycrystal. Ours is the lowest site's energy at 0 K, while a measurement is made hot, and averages over many sites."], "members": [{"member": "Al", "r²SCAN": -0.28, "PBEsol": -0.21, "RPBE": -0.2}, {"member": "Ag", "r²SCAN": -0.31, "PBEsol": -0.38, "RPBE": -0.26}], "agreement": {"margin": 0.05, "all methods": {"on_each_member's_sign": {"agree": 2, "disagree": 0}, "on_each_pair's_order": {"agree": 0, "disagree": 0, "too_close_to_tell": 1}}, "PBEsol against r²SCAN": {"on_each_member's_sign": {"agree": 2, "disagree": 0}, "on_each_pair's_order": {"agree": 0, "disagree": 0, "too_close_to_tell": 1}, "mean_difference": 0.0, "mean_absolute_difference_as_percent_of_the_mean_size": 23.7, "mean_absolute_difference_in_changes_between_members_as_percent_of_their_mean_size": null}, "RPBE against r²SCAN": {"on_each_member's_sign": {"agree": 2, "disagree": 0}, "on_each_pair's_order": {"agree": 0, "disagree": 0, "too_close_to_tell": 1}, "mean_difference": 0.065, "mean_absolute_difference_as_percent_of_the_mean_size": 22.0, "mean_absolute_difference_in_changes_between_members_as_percent_of_their_mean_size": null}}}, {"quantity": "change in the ideal work of separation, in eV for each guest, when the boundary is parted into two free faces, with the guest in its lowest form on or just under either face", "methods_and_checks": ["r²SCAN relaxations, from a learned potential's search, with the other methods as single points on those structures, scaled to their own lattices. They're at 0 K, with one guest in a small periodic cell. In our tests on 14 cases in metals, twice the area moved the lowest segregation energy by 0.04 eV on average (6% of the mean size, and at most 0.20 eV), and the change in the work of separation by 0.05 eV on average (5% of the mean size, and at most 0.39 eV). Harder searches on other potentials found a form over 0.05 eV lower, in the bulk or at the boundary, in none of 40 random cases, and on the faces in 1 of 40. This sort passed its lab check, of the sign of a guest's effect on cohesion in metals. Most of those measurements are loose, and the size of the change is unchecked."], "members": [{"member": "Al", "r²SCAN": -0.27, "PBEsol": -0.23, "RPBE": -0.33}, {"member": "Ag", "r²SCAN": 0.02, "PBEsol": 0.09, "RPBE": 0.11}], "agreement": {"margin": 0.05, "all methods": {"on_each_member's_sign": {"agree": 1, "disagree": 0, "too_close_to_tell": 1}, "on_each_pair's_order": {"agree": 1, "disagree": 0}}, "PBEsol against r²SCAN": {"on_each_member's_sign": {"agree": 1, "disagree": 0, "too_close_to_tell": 1}, "on_each_pair's_order": {"agree": 1, "disagree": 0}, "mean_difference": 0.055, "mean_absolute_difference_as_percent_of_the_mean_size": 37.9, "mean_absolute_difference_in_changes_between_members_as_percent_of_their_mean_size": 10.3}, "RPBE against r²SCAN": {"on_each_member's_sign": {"agree": 1, "disagree": 0, "too_close_to_tell": 1}, "on_each_pair's_order": {"agree": 1, "disagree": 0}, "mean_difference": 0.015, "mean_absolute_difference_as_percent_of_the_mean_size": 51.7, "mean_absolute_difference_in_changes_between_members_as_percent_of_their_mean_size": 51.7}}}]}